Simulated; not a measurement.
{"film": "amorphous Sn–Zn oxide (Sn:Zn = 1:1)", "defect": "an oxygen vacancy", "series": "Oxygen vacancies in amorphous Sn–Zn oxide (Sn:Zn = 1:1), from site to site", "method": "Plane-wave PAW DFT in our DFT code, at the one k-point (¼, ¼, ¼) and at the film's own fixed lattice. r²SCAN found the structures, with the middle of a smooth cutoff at 330 eV in the searches and then at 540 eV. HSE06, DD-PBE0 and HISS are single points at those structures, at 510 eV. DD-PBE0 has 1/ε∞ = 0.263 of exact exchange, by the film's calculated ε∞, and HISS is a double range-separated hybrid. An even number of electrons was relaxed without spin, and then tested for a lower magnetic state in r²SCAN, but in the hybrids only at saddles with a narrow gap. \"HSE06, relaxed\" is no single point, but has each structure converged again in HSE06. At each charge DFT relaxed starting structures about the site, and for a full shell that stayed there a learned potential proposed more. The lowest form at the site was taken, which needn't be the lowest in the cell. Where hops were searched, it then settled, step by step, into any lower minimum that it reaches with its electrons kept, either over less than 0.2 eV or, if that minimum is no hop away, by a way no higher than its lowest hop. Values are for the settled form unless they say otherwise. A vacancy lies at that O site of the perfect film which is left over when all O are matched to those by the least movement, so it can move while trapped electrons stay on some of the same metals. An ionised one often settles at another site, and its main level then includes that move. Annealing, which wasn't done, would let an ionised one find lower sites and the glass close up further about it, and so raise its levels. Where no other start held two electrons, some moved metals or an O by 1 to 3 Å to make room for them, and how fast such a form arises is unknown. A hop moves an O or H by over 1.5 Å to another site, or changes what an H is bonded to. It keeps any trapped electrons at every minimum and saddle on its way, and in r²SCAN has a barrier back of at least 0.15 eV. Its barrier is r²SCAN's highest saddle over the start, with no zero-point energy or correction for images. Where it has several, those within 0.1 eV of that one were tested too, and some lower ones, as where its prefactor is large. Its rate adds the waiting time over any of them that lengthens the wait by a quarter or more in some method. An untested one may still be the slowest. A rate is along that one way, and counts no time in any minimum but the start. A hop's end may fall further. A single hop may be undone, so these aren't the activation energies of diffusion. Climbing-image nudged elastic bands (NEBs) ran towards the likeliest neighbouring minima. A saddle was sought at each hump, and any that converged was relaxed down both sides, until saddles, or NEBs with no hump, joined the two ends, or a few rounds had run. The lowest hops found are given, with each sort of end in turn. Rates are from harmonic transition-state theory with quantum modes and no thermal expansion, times Skodje and Truhlar's tunnelling factor for a parabolic barrier. A prefactor is one saddle's rate divided by exp(−barrier/kT), so it includes the zero-point energy, which the barrier leaves out. Every method's rate has r²SCAN's prefactor, in which any other mode within 15 cm⁻¹ of zero counts as 15. The modes are the whole cell's, at the lower cutoff. Structures and charges are r²SCAN's. A metal counts as bonded to O and to H within 2.6 and 2.35 Å for Sn and 2.5 and 2.25 Å for Zn. A bond to O is broken or made if it passes that by 0.15 Å on both sides. Coordinates are in Å from the O, the vacant site, the H or the middle of two H.", "film's_making": "The film is modelled by 6 cubic and periodic cells of 155 atoms, with no surface and no hydrogen of their own. They're fully oxidised (Sn at +4, Zn at +2), so no cation dopes them, and they have no carriers. A learned potential cooled each from a melt, at 30 K/ps from 1,900 to 700 K, at no pressure. Its cations began mixed at random, and cells so small can't show whether they would separate. r²SCAN relaxed the cells to zero pressure, though a cube keeps a shear stress, mostly of 1 to 2 GPa, and aged them: it put a vacancy (neutral, and +2) or a proton at each O, or a hydride beside each metal atom, relaxed, undid that and relaxed again, and kept forms that were over 0.04 eV lower with no O–O or metal–metal bond. A wider search can still find lower ones. A sputtered or ALD film isn't made so, and its structure may differ.", "known_errors": "A random sample of defects was repeated, across some tens of amorphous oxides of In or Sn with various other cations. At the same structures, 55 r²SCAN barriers differed in VASP by 0.04 eV (root mean square; 5% of their mean). Against the RPA at the same structures, 227 barriers differed by 14% of their mean in r²SCAN, 8% in HSE06, 7% in DD-PBE0 and 18% in HISS (root mean squares). On average r²SCAN's were 7% lower, and HISS's 7% higher. The following tests are of the same methods in amorphous In–Ga–Zn oxides, and not in this film. At 34 sites r²SCAN's search was repeated with twice the effort and another seed. Of their 50 lowest barriers, 37 stayed within 0.05 eV. The rest moved by a median of 24%, and three several-fold, mostly as the defect began in another form. At the full cutoff and with opposite finite differences, 12 hops' r²SCAN prefactors moved by 0.08 of a decade (root mean square; 20%), but the harmonic approximation itself wasn't tested. Converged again in cells eight times as large, in r²SCAN at the lower cutoff, 61 barriers moved by 0.10 eV (root mean square; 12% of their mean), and most where the defect rearranges the film widely. Nine more had saddles whose filled level lay over r²SCAN's conduction edge or within 0.3 eV of it, and at least four of those ionised. Even with their electrons kept at the defect, the nine fell by 25% on average (17% in HSE06 at those structures), and two by over 75%. ", "lab_check": "Nothing that this method gives for defects in this film has been checked against measurements. Against six measured amorphous oxides with Sn or Mg, HSE06's gaps were on average 31% too narrow, and HISS's and DD-PBE0's 12 and 15% off (root mean squares). What follows is of the same method in oxides of In, Ga and Zn alone. We found no measured barrier or rate that is known to be this defect's, so these values are unchecked. Models of films' anneals and transistors' drift that were built on like calculations have missed their tests against measurements.", "cell": {"atoms": "Sn31 Zn31 O93", "side_Å": 12.45, "film's_density_g/cm³": 6.2}, "site": "cell 3, site 79 (Sn2Zn), an O that was chosen at random, apart from its cell's others", "charges": [{"charge": "+2", "start": {"vacant_O_site_in_the_perfect_film": {"its_metals_(and_how_many_O_each_has)": "Zn at 1.99 Å (5 O), Sn at 2.03 Å (6 O), Sn at 2.09 Å (6 O)", "Bader_charge_e": -1.3, "electron's_potential_energy_over_the_mean_at_O_eV": 0.12}}, "search": "12 relaxations at neighbouring places, 20 NEBs and 18 saddles", "hops": [{"hop": "the vacancy moves", "saddles_on_the_way": 1, "film's_change": {"furthest_move": "O by 1.50 Å", "move_over_0.5_Å": "1 O and 2 Zn", "bonds_broken": "1 Sn–O and 2 Zn–O", "bonds_made": "1 Sn–O and 2 Zn–O"}, "saddle": {"its_unstable_mode_moves_most": "O", "moving_O's_metals": "Zn at 1.98 Å (4 O), Sn at 2.06 Å (5 O), Sn at 2.52 Å (5 O)", "atoms_within_3.5_Å_of_the_moving_O_xyz": "O 0.00 0.00 0.00; Zn 0.06 0.04 -1.98; Sn -0.90 0.22 1.84; Sn -0.84 -2.36 -0.26; Sn 2.58 0.39 0.13; O -1.32 -1.73 1.58; O 2.01 -0.25 -1.79; O 2.34 -1.28 1.14; O -1.84 1.91 1.38; O -0.57 -1.95 -2.24; O 0.66 0.29 3.11; Zn -0.84 3.32 -0.06", "imaginary_wavenumber_cm⁻¹": 150}, "end": {"metals_about_the_emptied_site": "Sn2Zn"}, "end_over_the_start_eV": {"r²SCAN": -0.22, "HSE06": -0.23, "DD-PBE0": -0.23, "HISS": -0.25, "HSE06, relaxed": -0.23}, "barrier_eV": {"r²SCAN": 0.41, "HSE06": 0.45, "DD-PBE0": 0.46, "HISS": 0.49, "HSE06, relaxed": 0.45}, "barrier's_range_across_methods": {"eV": 0.08, "percent_of_their_mean": 18}, "zero-point_change_eV": -0.01, "rates": {"100 °C": {"prefactor_THz": 5.1, "log10_of_the_rate_per_second": {"r²SCAN": 7.1, "HSE06": 6.6, "DD-PBE0": 6.5, "HISS": 6.1, "HSE06, relaxed": 6.6}, "range_in_decades": 1.1}, "250 °C": {"prefactor_THz": 5.1, "log10_of_the_rate_per_second": {"r²SCAN": 8.7, "HSE06": 8.3, "DD-PBE0": 8.3, "HISS": 8.0, "HSE06, relaxed": 8.4}, "range_in_decades": 0.8}, "400 °C": {"prefactor_THz": 5.1, "log10_of_the_rate_per_second": {"r²SCAN": 9.6, "HSE06": 9.3, "DD-PBE0": 9.3, "HISS": 9.0, "HSE06, relaxed": 9.3}, "range_in_decades": 0.6}}}, {"hop": "the vacancy moves", "saddles_on_the_way": 1, "film's_change": {"furthest_move": "O by 2.13 Å", "move_over_0.5_Å": "4 O, 4 Zn and 1 Sn", "bonds_broken": "2 Sn–O and 5 Zn–O", "bonds_made": "1 Sn–O and 4 Zn–O"}, "saddle": {"its_unstable_mode_moves_most": "O", "moving_O's_metals": "Sn at 1.96 Å (5 O), Sn at 1.99 Å (5 O)", "atoms_within_3.5_Å_of_the_moving_O_xyz": "O 0.00 0.00 0.00; Sn 0.50 -1.57 1.06; Sn 0.13 1.91 -0.53; O -0.09 -2.26 -0.95; Sn 1.50 -1.10 -1.85; O -1.89 1.80 -0.64; O 1.72 1.34 -1.64; O 2.25 -1.75 0.03; O 0.99 -0.33 2.67; O 1.03 2.46 1.18; Zn -2.02 -1.95 -1.20; Zn -3.03 1.24 0.79; O 0.40 -0.33 -3.35; O -2.61 -2.19 0.68", "imaginary_wavenumber_cm⁻¹": 143}, "end": {"metals_about_the_emptied_site": "Sn2Zn"}, "end_over_the_start_eV": {"r²SCAN": -0.41, "HSE06": -0.45, "DD-PBE0": -0.44, "HISS": -0.38, "HSE06, relaxed": -0.45}, "barrier_eV": {"r²SCAN": 0.56, "HSE06": 0.49, "DD-PBE0": 0.49, "HISS": 0.49, "HSE06, relaxed": 0.49}, "barrier's_range_across_methods": {"eV": 0.07, "percent_of_their_mean": 14}, "zero-point_change_eV": 0.0, "rates": {"100 °C": {"prefactor_THz": 3.6, "log10_of_the_rate_per_second": {"r²SCAN": 5.0, "HSE06": 5.9, "DD-PBE0": 5.9, "HISS": 5.9, "HSE06, relaxed": 5.9}, "range_in_decades": 1.0}, "250 °C": {"prefactor_THz": 4.0, "log10_of_the_rate_per_second": {"r²SCAN": 7.2, "HSE06": 7.9, "DD-PBE0": 7.8, "HISS": 7.8, "HSE06, relaxed": 7.9}, "range_in_decades": 0.7}, "400 °C": {"prefactor_THz": 4.2, "log10_of_the_rate_per_second": {"r²SCAN": 8.4, "HSE06": 8.9, "DD-PBE0": 8.9, "HISS": 8.9, "HSE06, relaxed": 8.9}, "range_in_decades": 0.5}}}, {"hop": "the vacancy moves", "saddles_on_the_way": 1, "film's_change": {"furthest_move": "O by 2.23 Å", "move_over_0.5_Å": "2 O, 1 Zn and 1 Sn", "bonds_broken": "1 Sn–O and 2 Zn–O", "bonds_made": "1 Sn–O and 1 Zn–O"}, "saddle": {"its_unstable_mode_moves_most": "O", "moving_O's_metals": "Sn at 1.97 Å (5 O), Sn at 2.06 Å (6 O)", "atoms_within_3.5_Å_of_the_moving_O_xyz": "O 0.00 0.00 0.00; Sn -1.78 -0.84 0.14; Sn 1.66 -0.51 -1.10; O 2.49 0.71 0.42; O 1.50 -2.33 -0.24; O -2.74 0.91 -0.10; O -1.97 -1.33 -1.86; Sn 1.87 0.41 2.40; Zn -1.59 2.18 -1.49; O 0.75 2.07 2.24; O -1.68 -2.86 0.19; O 1.00 -1.23 -3.01; O 2.01 1.09 -2.53; Zn 0.99 -2.79 1.70", "imaginary_wavenumber_cm⁻¹": 59}, "end": {"metals_about_the_emptied_site": "Sn2Zn2"}, "end_over_the_start_eV": {"r²SCAN": 0.46, "HSE06": 0.49, "DD-PBE0": 0.51, "HISS": 0.63, "HSE06, relaxed": 0.49}, "barrier_eV": {"r²SCAN": 0.63, "HSE06": 0.65, "DD-PBE0": 0.66, "HISS": 0.75, "HSE06, relaxed": 0.63}, "barrier's_range_across_methods": {"eV": 0.11, "percent_of_their_mean": 17}, "zero-point_change_eV": -0.02, "rates": {"100 °C": {"prefactor_THz": 14.0, "log10_of_the_rate_per_second": {"r²SCAN": 4.6, "HSE06": 4.4, "DD-PBE0": 4.3, "HISS": 3.1, "HSE06, relaxed": 4.6}, "range_in_decades": 1.5}, "250 °C": {"prefactor_THz": 13.0, "log10_of_the_rate_per_second": {"r²SCAN": 7.0, "HSE06": 6.9, "DD-PBE0": 6.8, "HISS": 5.9, "HSE06, relaxed": 7.0}, "range_in_decades": 1.1}, "400 °C": {"prefactor_THz": 13.0, "log10_of_the_rate_per_second": {"r²SCAN": 8.4, "HSE06": 8.3, "DD-PBE0": 8.2, "HISS": 7.5, "HSE06, relaxed": 8.4}, "range_in_decades": 0.8}}}]}, {"charge": "0", "start": {"vacant_O_site_in_the_perfect_film": {"its_metals_(and_how_many_O_each_has)": "Zn at 1.99 Å (5 O), Sn at 2.03 Å (6 O), Sn at 2.09 Å (6 O)", "Bader_charge_e": -1.3, "electron's_potential_energy_over_the_mean_at_O_eV": 0.12}, "trapped_electrons": {"of_the_highest_filled_level": "Sn with 5 O has 26% (and gains 0.85 e)"}}, "search": "13 relaxations at neighbouring places, 16 NEBs and 14 saddles", "ionising": "It can give electrons to the conduction band. In r²SCAN the lowest such way found has its top 0.08 eV over the start. That is only an upper bound, and has no rate, since the band lies well over its true edge at this k-point. That way is lower than any hop that was found at this charge, so in r²SCAN it would probably ionise first.", "hops": [{"hop": "the vacancy moves", "saddles_on_the_way": 1, "film's_change": {"furthest_move": "O by 2.77 Å", "move_over_0.5_Å": "1 O", "bonds_broken": "2 Sn–O and 1 Zn–O", "bonds_made": "1 Sn–O and 1 Zn–O"}, "saddle": {"its_unstable_mode_moves_most": "O", "moving_O's_metals": "Sn at 1.96 Å (5 O), Sn at 2.39 Å (6 O)", "atoms_within_3.5_Å_of_the_moving_O_xyz": "O 0.00 0.00 0.00; Sn 0.94 -1.07 -1.34; Sn 0.52 -0.21 2.32; O -1.12 -1.40 1.93; O -0.18 1.69 2.12; Sn -2.41 -1.34 0.39; O 0.47 -2.80 -0.43; O 1.39 0.68 -2.71; O 1.59 -1.87 1.93; Zn -2.31 1.66 -1.46; Sn 2.76 1.89 0.01; O -3.34 0.39 -0.04; O -2.35 -1.77 -1.66; Zn -1.09 3.03 1.22", "imaginary_wavenumber_cm⁻¹": 184}, "end": {"trapped_electrons": {"of_the_highest_filled_level": "Sn with 4 O has 18% (and gains 0.62 e), Sn with 5 O has 15% (and gains 0.53 e)", "closest_of_those_metals": "Sn–Sn at 3.33 Å, against 3.58 in the perfect film"}, "metals_about_the_emptied_site": "Sn3"}, "end_over_the_start_eV": {"r²SCAN": 0.08, "HSE06": 0.1, "DD-PBE0": 0.1, "HISS": 0.16, "HSE06, relaxed": 0.12}, "barrier_eV": {"r²SCAN": 1.53, "HSE06": 1.71, "DD-PBE0": 1.79, "HISS": 2.11, "HSE06, relaxed": 1.64}, "barrier's_range_across_methods": {"eV": 0.58, "percent_of_their_mean": 33}, "zero-point_change_eV": -0.05, "rates": {"100 °C": {"prefactor_THz": 250.0, "log10_of_the_rate_per_second": {"DD-PBE0": -9.7, "HSE06, relaxed": -7.7}, "range_in_decades": 2.1}, "250 °C": {"prefactor_THz": 210.0, "log10_of_the_rate_per_second": {"DD-PBE0": -2.9, "HSE06, relaxed": -1.4}, "range_in_decades": 1.5}, "400 °C": {"prefactor_THz": 200.0, "log10_of_the_rate_per_second": {"DD-PBE0": 0.9, "HSE06, relaxed": 2.1}, "range_in_decades": 1.1}}, "notes": ["At the saddle, in r²SCAN, HSE06 and HISS, the highest filled level lies over the conduction edge or within 0.3 eV of it, so in a larger cell the band may take its electrons."]}], "notes": ["The search went on past any minimum in which its electrons stayed on the same two metals, or in the same lone pair of a Sn, Sb or Ge, and counted that as its own site.", "At the start, in r²SCAN, the highest filled level lies over the conduction edge or within 0.3 eV of it, so in a larger cell the band may take its electrons."]}], "note_on_the_runs": "A run of rough relaxations has up to four, with the time of all and the steps of the longest.", "run_times": ["rough r²SCAN relaxations of a search, in our DFT code, 7 runs (154 atoms): 246 to 804 s each on 4 vCPUs (AMD EPYC, Intel Xeon).", "rough r²SCAN bands, with their saddles and descents, in our DFT code, 36 runs (154 atoms): 158 to 5,583 s each on 4 vCPUs (AMD EPYC, Intel Xeon).", "r²SCAN saddle search and single point, in our DFT code, 5 runs (154 atoms): 187 to 927 s each on 8 vCPUs (AMD EPYC, Intel Xeon).", "single points in HSE06, DD-PBE0, HISS, with the search for lower states, in our DFT code, 8 runs (154 atoms): 39 to 135 s each on one H100.", "HSE06 saddle search and single point, in our DFT code, 4 runs (154 atoms): 25 to 51 s each on one H100.", "r²SCAN relaxation and single point, in our DFT code, 4 runs (154 atoms): 445 to 521 s each on 8 vCPUs (AMD EPYC, Intel Xeon).", "HSE06 relaxation and single point, in our DFT code, 4 runs (154 atoms): 21 to 51 s each on one H100.", "the whole cell's rough r²SCAN force constants, by finite differences, in our DFT code, 6 runs (154 atoms): 142 to 206 s each on one H100."]}